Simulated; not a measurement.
{"series": "Adsorption of the compounds SiX4 on Si(100)-(2×1), with one H on each dimer atom, beyond DFT", "what_changes": "the ligands", "about": "These values are gathered from the members' own records, and the series may have further members that aren't given here. A pair of members is compared in the methods that have both. The methods disagree on it if two put it in opposite orders, each by more than any stated margin, and it's otherwise too close to tell if one is within that margin. Signs are counted likewise. A percentage is null where the mean size is within the margin. Agreement between methods doesn't show that they're right.", "quantities": [{"quantity": "adsorption energy, in eV", "methods_and_checks": ["Plane-wave PAW DFT, with one adsorbate in a periodic slab's cell. A learned potential proposed the poses, r²SCAN+rVV10 relaxed the best, and the other functionals took its lowest structure, which they relaxed again on metals and left as it was elsewhere, so another form may be lower in them. Each value is for the lowest structure found in which the adsorbate stays whole, counted from the clean slab and the free adsorbate, and is negative for binding. A member that reacted in every start, or in effect in its lowest structure, is missing. Reactions weren't searched for and no barrier was calculated, so a member with no remark on a lower product may be only metastable too. Members can also differ in their cell, as each one's coverage shows, and unlike surfaces in their slab's thickness and in how fully they're ended. The methods beyond DFT are single points on r²SCAN+rVV10's structures. The RPA takes the whole slab and PBEsol's orbitals, and rSE adds renormalised single excitations. A CCSD(T)-corrected value is RPA+rSE's on the slab, or failing that r²SCAN+rVV10's, plus CCSD(T)'s difference from it on a capped cluster."], "members": [{"member": "SiH4", "note": "0.8 per nm²; no bond to the surface; in r²SCAN+rVV10 its class is unchecked against measurements; in CCSD(T) its class is unchecked against measurements", "CCSD(T)-corrected": -0.21, "RPA+rSE": -0.21, "RPA": -0.15, "r²SCAN+rVV10": -0.19, "rev-vdW-DF2": -0.2, "RPBE-D3": -0.18, "HSE06-D3": -0.3, "ωB97M-V": -0.27}, {"member": "SiCl4", "note": "0.8 per nm²; no bond to the surface; in r²SCAN+rVV10 its class is unchecked against measurements; in CCSD(T) its class is unchecked against measurements", "CCSD(T)-corrected": -0.32, "RPA+rSE": -0.32, "RPA": -0.25, "r²SCAN+rVV10": -0.3, "rev-vdW-DF2": -0.3, "RPBE-D3": -0.29, "HSE06-D3": -0.46, "ωB97M-V": -0.4}], "agreement": {"margin": 0.05, "all methods": {"on_each_member's_sign": {"agree": 2, "disagree": 0}, "on_each_pair's_order": {"agree": 1, "disagree": 0}}, "RPA+rSE against CCSD(T)-corrected": {"on_each_member's_sign": {"agree": 2, "disagree": 0}, "on_each_pair's_order": {"agree": 1, "disagree": 0}, "mean_difference": 0.0, "mean_absolute_difference_as_percent_of_the_mean_size": 0.0, "mean_absolute_difference_in_changes_between_members_as_percent_of_their_mean_size": 0.0}, "RPA against CCSD(T)-corrected": {"on_each_member's_sign": {"agree": 2, "disagree": 0}, "on_each_pair's_order": {"agree": 1, "disagree": 0}, "mean_difference": 0.065, "mean_absolute_difference_as_percent_of_the_mean_size": 24.5, "mean_absolute_difference_in_changes_between_members_as_percent_of_their_mean_size": 9.1}, "r²SCAN+rVV10 against CCSD(T)-corrected": {"on_each_member's_sign": {"agree": 2, "disagree": 0}, "on_each_pair's_order": {"agree": 1, "disagree": 0}, "mean_difference": 0.02, "mean_absolute_difference_as_percent_of_the_mean_size": 7.5, "mean_absolute_difference_in_changes_between_members_as_percent_of_their_mean_size": 0.0}, "rev-vdW-DF2 against CCSD(T)-corrected": {"on_each_member's_sign": {"agree": 2, "disagree": 0}, "on_each_pair's_order": {"agree": 1, "disagree": 0}, "mean_difference": 0.015, "mean_absolute_difference_as_percent_of_the_mean_size": 5.7, "mean_absolute_difference_in_changes_between_members_as_percent_of_their_mean_size": 9.1}, "RPBE-D3 against CCSD(T)-corrected": {"on_each_member's_sign": {"agree": 2, "disagree": 0}, "on_each_pair's_order": {"agree": 1, "disagree": 0}, "mean_difference": 0.03, "mean_absolute_difference_as_percent_of_the_mean_size": 11.3, "mean_absolute_difference_in_changes_between_members_as_percent_of_their_mean_size": 0.0}, "HSE06-D3 against CCSD(T)-corrected": {"on_each_member's_sign": {"agree": 2, "disagree": 0}, "on_each_pair's_order": {"agree": 1, "disagree": 0}, "mean_difference": -0.115, "mean_absolute_difference_as_percent_of_the_mean_size": 43.4, "mean_absolute_difference_in_changes_between_members_as_percent_of_their_mean_size": 45.5}, "ωB97M-V against CCSD(T)-corrected": {"on_each_member's_sign": {"agree": 2, "disagree": 0}, "on_each_pair's_order": {"agree": 1, "disagree": 0}, "mean_difference": -0.07, "mean_absolute_difference_as_percent_of_the_mean_size": 26.4, "mean_absolute_difference_in_changes_between_members_as_percent_of_their_mean_size": 18.2}}}]}